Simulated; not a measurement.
{"series": "Thermal ALD on Al₃Ti(110) with Al(CH3)2Cl and then H2", "what_changes": "the metal's precursor", "about": "These values are gathered from the members' own records, and the series may have further members that aren't given here. A pair of members is compared in the methods that have both. The methods disagree on it if two put it in opposite orders, each by more than any stated margin, and it's otherwise too close to tell if one is within that margin. Signs are counted likewise. A percentage is null where the mean size is within the margin. Agreement between methods doesn't show that they're right.", "quantities": [{"quantity": "the lowest temperature at which the film grows, limited or not, in K", "methods_and_checks": ["Our own mean-field simulations of thermal ALD on one face of the film, every 25 °C from 50 to 650 °C, with rate constants from plane-wave DFT: rev-vdW-DF2's structures and vibrations, and each functional's single points. Doses are 10 Pa of the precursor for 2 s and 100 Pa of each co-reactant for 10 s. optB88-vdW is close kin to rev-vdW-DF2, and RPBE has no dispersion, which can give a molecule a false barrier to landing. The model has only the film's own surface and buries free carbon only where a quantity says so, so it can miss the decomposition that ends a real window. It assumes that by-products never return, so that an uphill cycle can run, that a dose of Si or B limits itself, and that just one layer of a compound film can react in a cycle, and mixes freely. It also assumes that H and a co-reactant's own species don't crowd the precursor's, though in DFT's layers they do. Many windows rest on that, so a note gives rev-vdW-DF2's value with shared crowding where it differs. Each cycle has its own list of steps, whose choice can change a carbon-bearing precursor's growth hundreds of times, and decide whether there is any. A full layer can jam, since a step's products need their whole size in it, which can give a false lack of growth. Growth can be very sensitive to those sizes: making one residue 7% smaller cut one cycle's a hundredfold, and giving fragments that differ only in H their own sizes, in place of one, moved some onsets by over 200 K, in several functionals alike. Growth counts as the film's where it's near its composition, the precursor doesn't go on depositing with its residues, and no one foreign solid stays favoured, with over one atom a nm² of its foreign elements on the face, through all the doses (in unlimited growth, the precursor's) of the last cycle, or of most of the last ones where they swing. One usually is after some dose, so a real film may be impure. Growth doesn't count as self-limited where a longer dose of the precursor, or of a co-reactant with Al or Zn, was found to raise the deposit steeply, to several layers. All four functionals put every checked deposition from a halide, a carbonyl or RuO4 too far uphill, by about half of its enthalpy's mean size, so a lack of growth, or etching, may be false even where they agree. This model missed our pass mark against published processes (70% of each outcome right, and temperatures within 50 K, better than guessing their median and 75% in order). So did an earlier version, whose cases guided its changes. It ran at its own doses, on flat faces, and is fitted to no case, but wasn't built blind to any. Growth counted, self-limited or not, at any temperature that the paper tried, unless one foreign solid stayed favoured. The figures are rev-vdW-DF2's. Its new cases are too few for a pass. Of 6 processes that grew the metal, it grew it in 3, but all of those are just old cases with one more dose. In 6 that grew an oxide or a nitride, it grew no metal, but nothing else either. For 7 precursors, its temperatures of decomposition were a mean 219 K from the published ones (42% of the absolute temperature; +162 K with its sign), or 120 K (23%; +40 K) if their carbon can become graphite, against 85 K for guessing their median. Many of the published ones are only upper bounds, and one is disputed. On the old cases, which are no test of the changes, it grew the metal in 19 of the 24 that did (RPBE in 4, and rev-vdW-DF2 in 2 if every adsorbate crowds every other), and wrongly in 3 of the 11 that didn't. It was off by 78 K (16%; +58 K) in 18 lowest reported temperatures of growth, against 47 K for guessing, and by 267 K (50%; +255 K) in 8 of decomposition, or 126 K (24%; +37 K) with graphite, against 86 K. Temperatures outside 50 to 650 °C count as those ends, and without graphite 9 of the 15 precursors didn't decompose below 650 °C. Most of the processes that grew the metal burn the ligands of Ru, Rh or Ir, and none confirms the model's growth from a chloride, or of a silicide or an aluminide. The model also missed our pass mark on published processes for Co, Cu, Ni, Pt, W and four nitrides, with no silicide or aluminide among them. They were listed beforehand, but the model was then changed after runs on closely related cycles, and a few weren't calculated. In rev-vdW-DF2 it grew the metal in 13 of 15 that did (7 if every adsorbate crowds every other, and 4 in RPBE), though two of those were only a Cu precursor's own decomposition. The count stayed at 13 until more of nitrogen's steps were added, which made it 14, but that came after these results had been seen, so the gain is no test. It grew the metal in just 2 of 12 more that had been set aside as poorer tests. It grew a conducting nitride in 2 of 10 that did, and only from 450 °C. Of 28 that gave an oxide, another nitride or nothing, it wrongly grew the conductor in 11 (4 with that crowding), and nothing in 14. With O₂ or O₃ as the only co-reactant, all 12 processes of Co, Cu, Ni and W really gave oxides, but it gave the metal in 7. It was off by a mean 122 K (23% of the absolute temperature; +89 K with its sign) in 11 lowest reported temperatures of growth, most of all on the nitrides, against 79 K for guessing their median. In 11 temperatures of decomposition, many only bounds and none on Cu or Ni, it was off by 264 K (51%; +264 K), or 135 K (26%; +84 K) with graphite, against 66 K. Those figures count as 650 °C the 2 that didn't grow below that, and the 7 that didn't decompose (1 with graphite)."], "members": [{"member": "Ti(C6H6)2", "note": "The precursor's carbon has no sink in the model's main runs, so any that stays shuts the face, and limits the growth by assumption. A lack of deposition by the precursor alone, or a window's upper end, is therefore no sign that it's stable. Only bare C atoms and chains become graphite, so any other fragments can jam the face, and delay that by over 100 K. "}, {"member": "Ti(CH3)2Cp2", "note": "The precursor's carbon has no sink in the model's main runs, so any that stays shuts the face, and limits the growth by assumption. A lack of deposition by the precursor alone, or a window's upper end, is therefore no sign that it's stable. In the other limit, if its carbon can also become graphite with no barrier, which may be too easy, the precursor alone first goes on depositing at 400 °C in rev-vdW-DF2. Only bare C atoms and chains become graphite, so any other fragments can jam the face, and delay that by over 100 K. Near or below the simulated amounts of C*, DFT's layers rebuild the face or react, so their saturation is unsure, and a real face may go on reacting."}, {"member": "Ti(CH3)Cl3", "note": "Any metal from the precursor by itself grows at this compound face's rates, though it would soon cover the face, so such growth may be false. The precursor's carbon has no sink in the model's main runs, so any that stays shuts the face, and limits the growth by assumption. A lack of deposition by the precursor alone, or a window's upper end, is therefore no sign that it's stable. In the other limit, if its carbon can also become graphite with no barrier, which may be too easy, the precursor alone first goes on depositing at 125 °C in rev-vdW-DF2. Only bare C atoms and chains become graphite, so any other fragments can jam the face, and delay that by over 100 K. TiCl3 leaves as fast as its vapour pressure in the model allows at 200 to 225 °C in r²SCAN+rVV10; 225 °C in optB88-vdW. That rate is an upper bound, and the pressure can be several powers of ten off, so any etching, onset or end of growth there is unsure. In rev-vdW-DF2 at 225 to 275 °C a dose converts or removes nearly all of the main solid in the one layer within reach, so with a deeper reach it might go on. Near or below the simulated amounts of C*, DFT's layers rebuild the face or react, so their saturation is unsure, and a real face may go on reacting."}, {"member": "Ti(CH3CH(CH3)O)4", "note": "The precursor's carbon has no sink in the model's main runs, so any that stays shuts the face, and limits the growth by assumption. A lack of deposition by the precursor alone, or a window's upper end, is therefore no sign that it's stable. In the other limit, if its carbon can also become graphite with no barrier, which may be too easy, the precursor alone still stops up to 650 °C in rev-vdW-DF2. Other residues, or fragments that don't reach bare C, can still shut the face, so that is no sign of stability either. Up to 400 °C the film is etched as TiCl4 in only some functionals (225 to 275 °C in RPBE), so that may be their error. Near or below the simulated amounts of O*, DFT's layers rebuild the face or react, so their saturation is unsure, and a real face may go on reacting."}, {"member": "Ti(N(CH3)2)2Cl2", "note": "Any metal from the precursor by itself grows at this compound face's rates, though it would soon cover the face, so such growth may be false. The precursor's carbon has no sink in the model's main runs, so any that stays shuts the face, and limits the growth by assumption. A lack of deposition by the precursor alone, or a window's upper end, is therefore no sign that it's stable. In the other limit, if its carbon can also become graphite with no barrier, which may be too easy, the precursor alone first goes on depositing at 300 °C in rev-vdW-DF2. Only bare C atoms and chains become graphite, so any other fragments can jam the face, and delay that by over 100 K. No calculated solid limits how fast AlHCl2 can leave, so that volatility is assumed. Up to 400 °C the film is etched as TiCl4 in only some functionals (225 to 275 °C in RPBE), so that may be their error. Near or below the simulated amounts of C* and N*, DFT's layers rebuild the face or react, so their saturation is unsure, and a real face may go on reacting."}, {"member": "Ti(N(CH3)2)3Cp", "note": "The precursor's carbon has no sink in the model's main runs, so any that stays shuts the face, and limits the growth by assumption. A lack of deposition by the precursor alone, or a window's upper end, is therefore no sign that it's stable. In the other limit, if its carbon can also become graphite with no barrier, which may be too easy, the precursor alone still stops up to 650 °C in rev-vdW-DF2. Other residues, or fragments that don't reach bare C, can still shut the face, so that is no sign of stability either. Near or below the simulated amounts of C*, DFT's layers rebuild the face or react, so their saturation is unsure, and a real face may go on reacting."}, {"member": "Ti(N(CH3)2)4", "note": "With shared crowding, 873 K. How much of it would form wasn't calculated. The precursor's carbon has no sink in the model's main runs, so any that stays shuts the face, and limits the growth by assumption. A lack of deposition by the precursor alone, or a window's upper end, is therefore no sign that it's stable. Only bare C atoms and chains become graphite, so any other fragments can jam the face, and delay that by over 100 K. No calculated solid limits how fast AlHCl2 can leave, so that volatility is assumed. Up to 400 °C the film is etched as TiCl4 in only some functionals (225 to 275 °C in RPBE), so that may be their error. Near or below the simulated amounts of C* and N*, DFT's layers rebuild the face or react, so their saturation is unsure, and a real face may go on reacting."}, {"member": "TiBr4", "note": "TiBr3 leaves as fast as its vapour pressure in the model allows at 175 to 200 °C in rev-vdW-DF2; 200 to 275 °C in r²SCAN+rVV10; 200 to 250 °C in optB88-vdW. That rate is an upper bound, and the pressure can be several powers of ten off, so any etching, onset or end of growth there is unsure. In rev-vdW-DF2 at 275 to 400 °C a dose converts or removes nearly all of the main solid in the one layer within reach, so with a deeper reach it might go on. Near or below the simulated amounts of C*, DFT's layers rebuild the face or react, so their saturation is unsure, and a real face may go on reacting."}, {"member": "TiCl4", "note": "The cycles already deposit from 498 K in rev-vdW-DF2 (solid TiC), and only the favouring of that solid keeps this from counting. How much of it would form wasn't calculated. No calculated solid limits how fast AlHCl2 can leave, so that volatility is assumed. TiCl3 leaves as fast as its vapour pressure in the model allows at 175 to 225 °C in rev-vdW-DF2; 200 to 275 °C in r²SCAN+rVV10; 225 to 300 °C in optB88-vdW. That rate is an upper bound, and the pressure can be several powers of ten off, so any etching, onset or end of growth there is unsure. In rev-vdW-DF2 at 275 to 400 °C a dose converts or removes nearly all of the main solid in the one layer within reach, so with a deeper reach it might go on. Near or below the simulated amounts of C*, DFT's layers rebuild the face or react, so their saturation is unsure, and a real face may go on reacting."}, {"member": "TiCpCl3", "note": "How much of it would form wasn't calculated. The precursor's carbon has no sink in the model's main runs, so any that stays shuts the face, and limits the growth by assumption. A lack of deposition by the precursor alone, or a window's upper end, is therefore no sign that it's stable. In the other limit, if its carbon can also become graphite with no barrier, which may be too easy, the precursor alone first goes on depositing at 350 °C in rev-vdW-DF2. Only bare C atoms and chains become graphite, so any other fragments can jam the face, and delay that by over 100 K. Near or below the simulated amounts of C*, DFT's layers rebuild the face or react, so their saturation is unsure, and a real face may go on reacting."}, {"member": "TiF4", "note": "The cycles already deposit from 473 K in rev-vdW-DF2 (solid TiC), and only the favouring of that solid keeps this from counting. How much of it would form wasn't calculated. That rate is an upper bound, and the pressure can be several powers of ten off, so any etching, onset or end of growth there is unsure. Up to 400 °C the film is etched as TiCl4 in only some functionals (350 to 400 °C in optB88-vdW; 225 to 275 °C in RPBE), so that may be their error. At 300 °C that gas's vapour pressure is about 1e-5 Pa in rev-vdW-DF2, 1e-8 Pa in r²SCAN+rVV10, 1e-6 Pa in optB88-vdW and 1e3 Pa in RPBE. In rev-vdW-DF2 at 275 to 400 °C a dose converts or removes nearly all of the main solid in the one layer within reach, so with a deeper reach it might go on. Near or below the simulated amounts of C*, DFT's layers rebuild the face or react, so their saturation is unsure, and a real face may go on reacting.", "r²SCAN+rVV10": 448.0}, {"member": "TiI4", "note": "The cycles already deposit from 498 K in rev-vdW-DF2 (solid TiC), and only the favouring of that solid keeps this from counting. How much of it would form wasn't calculated. TiI3 (which is assumed to be as volatile as TiBr3) leaves as fast as its vapour pressure in the model allows at 200 to 275 °C in r²SCAN+rVV10; 200 to 225 °C in optB88-vdW. That rate is an upper bound, and the pressure can be several powers of ten off, so any etching, onset or end of growth there is unsure. In rev-vdW-DF2 at 250 to 400 °C a dose converts or removes nearly all of the main solid in the one layer within reach, so with a deeper reach it might go on. Near or below the simulated amounts of C*, DFT's layers rebuild the face or react, so their saturation is unsure, and a real face may go on reacting."}]}, {"quantity": "the lowest temperature at which the precursor by itself goes on depositing its metal, or a carbide, nitride, oxide or phosphide of it, in K", "methods_and_checks": ["Our own mean-field simulations of thermal ALD on one face of the film, every 25 °C from 50 to 650 °C, with rate constants from plane-wave DFT: rev-vdW-DF2's structures and vibrations, and each functional's single points. Doses are 10 Pa of the precursor for 2 s and 100 Pa of each co-reactant for 10 s. optB88-vdW is close kin to rev-vdW-DF2, and RPBE has no dispersion, which can give a molecule a false barrier to landing. The model has only the film's own surface and buries free carbon only where a quantity says so, so it can miss the decomposition that ends a real window. It assumes that by-products never return, so that an uphill cycle can run, that a dose of Si or B limits itself, and that just one layer of a compound film can react in a cycle, and mixes freely. It also assumes that H and a co-reactant's own species don't crowd the precursor's, though in DFT's layers they do. Many windows rest on that, so a note gives rev-vdW-DF2's value with shared crowding where it differs. Each cycle has its own list of steps, whose choice can change a carbon-bearing precursor's growth hundreds of times, and decide whether there is any. A full layer can jam, since a step's products need their whole size in it, which can give a false lack of growth. Growth can be very sensitive to those sizes: making one residue 7% smaller cut one cycle's a hundredfold, and giving fragments that differ only in H their own sizes, in place of one, moved some onsets by over 200 K, in several functionals alike. Growth counts as the film's where it's near its composition, the precursor doesn't go on depositing with its residues, and no one foreign solid stays favoured, with over one atom a nm² of its foreign elements on the face, through all the doses (in unlimited growth, the precursor's) of the last cycle, or of most of the last ones where they swing. One usually is after some dose, so a real film may be impure. Growth doesn't count as self-limited where a longer dose of the precursor, or of a co-reactant with Al or Zn, was found to raise the deposit steeply, to several layers. All four functionals put every checked deposition from a halide, a carbonyl or RuO4 too far uphill, by about half of its enthalpy's mean size, so a lack of growth, or etching, may be false even where they agree. This model missed our pass mark against published processes (70% of each outcome right, and temperatures within 50 K, better than guessing their median and 75% in order). So did an earlier version, whose cases guided its changes. It ran at its own doses, on flat faces, and is fitted to no case, but wasn't built blind to any. Growth counted, self-limited or not, at any temperature that the paper tried, unless one foreign solid stayed favoured. The figures are rev-vdW-DF2's. Its new cases are too few for a pass. Of 6 processes that grew the metal, it grew it in 3, but all of those are just old cases with one more dose. In 6 that grew an oxide or a nitride, it grew no metal, but nothing else either. For 7 precursors, its temperatures of decomposition were a mean 219 K from the published ones (42% of the absolute temperature; +162 K with its sign), or 120 K (23%; +40 K) if their carbon can become graphite, against 85 K for guessing their median. Many of the published ones are only upper bounds, and one is disputed. On the old cases, which are no test of the changes, it grew the metal in 19 of the 24 that did (RPBE in 4, and rev-vdW-DF2 in 2 if every adsorbate crowds every other), and wrongly in 3 of the 11 that didn't. It was off by 78 K (16%; +58 K) in 18 lowest reported temperatures of growth, against 47 K for guessing, and by 267 K (50%; +255 K) in 8 of decomposition, or 126 K (24%; +37 K) with graphite, against 86 K. Temperatures outside 50 to 650 °C count as those ends, and without graphite 9 of the 15 precursors didn't decompose below 650 °C. Most of the processes that grew the metal burn the ligands of Ru, Rh or Ir, and none confirms the model's growth from a chloride, or of a silicide or an aluminide. The model also missed our pass mark on published processes for Co, Cu, Ni, Pt, W and four nitrides, with no silicide or aluminide among them. They were listed beforehand, but the model was then changed after runs on closely related cycles, and a few weren't calculated. In rev-vdW-DF2 it grew the metal in 13 of 15 that did (7 if every adsorbate crowds every other, and 4 in RPBE), though two of those were only a Cu precursor's own decomposition. The count stayed at 13 until more of nitrogen's steps were added, which made it 14, but that came after these results had been seen, so the gain is no test. It grew the metal in just 2 of 12 more that had been set aside as poorer tests. It grew a conducting nitride in 2 of 10 that did, and only from 450 °C. Of 28 that gave an oxide, another nitride or nothing, it wrongly grew the conductor in 11 (4 with that crowding), and nothing in 14. With O₂ or O₃ as the only co-reactant, all 12 processes of Co, Cu, Ni and W really gave oxides, but it gave the metal in 7. It was off by a mean 122 K (23% of the absolute temperature; +89 K with its sign) in 11 lowest reported temperatures of growth, most of all on the nitrides, against 79 K for guessing their median. In 11 temperatures of decomposition, many only bounds and none on Cu or Ni, it was off by 264 K (51%; +264 K), or 135 K (26%; +84 K) with graphite, against 66 K. Those figures count as 650 °C the 2 that didn't grow below that, and the 7 that didn't decompose (1 with graphite)."], "members": [{"member": "Ti(C6H6)2", "note": "No temperature can be given in rev-vdW-DF2, r²SCAN+rVV10, optB88-vdW and RPBE. The precursor's carbon has no sink in the model's main runs, so any that stays shuts the face, and limits the growth by assumption. A lack of deposition by the precursor alone, or a window's upper end, is therefore no sign that it's stable. Only bare C atoms and chains become graphite, so any other fragments can jam the face, and delay that by over 100 K."}, {"member": "Ti(CH3)2Cp2", "note": "No temperature can be given in rev-vdW-DF2, r²SCAN+rVV10, optB88-vdW and RPBE. The precursor's carbon has no sink in the model's main runs, so any that stays shuts the face, and limits the growth by assumption. A lack of deposition by the precursor alone, or a window's upper end, is therefore no sign that it's stable. In the other limit, if its carbon can also become graphite with no barrier, which may be too easy, the precursor alone first goes on depositing at 400 °C in rev-vdW-DF2. Only bare C atoms and chains become graphite, so any other fragments can jam the face, and delay that by over 100 K. Near or below the simulated amounts of C*, DFT's layers rebuild the face or react, so their saturation is unsure, and a real face may go on reacting."}, {"member": "Ti(CH3)Cl3", "note": "With shared crowding, 448 K. Any metal from the precursor by itself grows at this compound face's rates, though it would soon cover the face, so such growth may be false. The precursor's carbon has no sink in the model's main runs, so any that stays shuts the face, and limits the growth by assumption. A lack of deposition by the precursor alone, or a window's upper end, is therefore no sign that it's stable. In the other limit, if its carbon can also become graphite with no barrier, which may be too easy, the precursor alone first goes on depositing at 125 °C in rev-vdW-DF2. Only bare C atoms and chains become graphite, so any other fragments can jam the face, and delay that by over 100 K. TiCl3 leaves as fast as its vapour pressure in the model allows at 200 to 225 °C in r²SCAN+rVV10; 225 °C in optB88-vdW. That rate is an upper bound, and the pressure can be several powers of ten off, so any etching, onset or end of growth there is unsure. Near or below the simulated amounts of C*, DFT's layers rebuild the face or react, so their saturation is unsure, and a real face may go on reacting.", "rev-vdW-DF2": 473.0, "r²SCAN+rVV10": 498.0, "RPBE": 423.0}, {"member": "Ti(CH3CH(CH3)O)4", "note": "No temperature can be given in rev-vdW-DF2, r²SCAN+rVV10, optB88-vdW and RPBE. The precursor's carbon has no sink in the model's main runs, so any that stays shuts the face, and limits the growth by assumption. A lack of deposition by the precursor alone, or a window's upper end, is therefore no sign that it's stable. In the other limit, if its carbon can also become graphite with no barrier, which may be too easy, the precursor alone still stops up to 650 °C in rev-vdW-DF2. Other residues, or fragments that don't reach bare C, can still shut the face, so that is no sign of stability either. Near or below the simulated amounts of O*, DFT's layers rebuild the face or react, so their saturation is unsure, and a real face may go on reacting."}, {"member": "Ti(N(CH3)2)2Cl2", "note": "No temperature can be given in RPBE. Any metal from the precursor by itself grows at this compound face's rates, though it would soon cover the face, so such growth may be false. The precursor's carbon has no sink in the model's main runs, so any that stays shuts the face, and limits the growth by assumption. A lack of deposition by the precursor alone, or a window's upper end, is therefore no sign that it's stable. In the other limit, if its carbon can also become graphite with no barrier, which may be too easy, the precursor alone first goes on depositing at 300 °C in rev-vdW-DF2. Only bare C atoms and chains become graphite, so any other fragments can jam the face, and delay that by over 100 K. Near or below the simulated amounts of C* and N*, DFT's layers rebuild the face or react, so their saturation is unsure, and a real face may go on reacting.", "rev-vdW-DF2": 598.0}, {"member": "Ti(N(CH3)2)3Cp", "note": "No temperature can be given in rev-vdW-DF2, r²SCAN+rVV10, optB88-vdW and RPBE. The precursor's carbon has no sink in the model's main runs, so any that stays shuts the face, and limits the growth by assumption. A lack of deposition by the precursor alone, or a window's upper end, is therefore no sign that it's stable. In the other limit, if its carbon can also become graphite with no barrier, which may be too easy, the precursor alone still stops up to 650 °C in rev-vdW-DF2. Other residues, or fragments that don't reach bare C, can still shut the face, so that is no sign of stability either. Near or below the simulated amounts of C*, DFT's layers rebuild the face or react, so their saturation is unsure, and a real face may go on reacting."}, {"member": "Ti(N(CH3)2)4", "note": "No temperature can be given in rev-vdW-DF2, r²SCAN+rVV10, optB88-vdW and RPBE. The precursor's carbon has no sink in the model's main runs, so any that stays shuts the face, and limits the growth by assumption. A lack of deposition by the precursor alone, or a window's upper end, is therefore no sign that it's stable. Only bare C atoms and chains become graphite, so any other fragments can jam the face, and delay that by over 100 K. Near or below the simulated amounts of C* and N*, DFT's layers rebuild the face or react, so their saturation is unsure, and a real face may go on reacting."}, {"member": "TiBr4", "note": "TiBr3 leaves as fast as its vapour pressure in the model allows at 200 °C in r²SCAN+rVV10; 200 to 225 °C in optB88-vdW. That rate is an upper bound, and the pressure can be several powers of ten off, so any etching, onset or end of growth there is unsure."}, {"member": "TiCl4", "note": "TiCl3 leaves as fast as its vapour pressure in the model allows at 175 to 200 °C in rev-vdW-DF2; 200 °C in r²SCAN+rVV10; 225 °C in optB88-vdW. That rate is an upper bound, and the pressure can be several powers of ten off, so any etching, onset or end of growth there is unsure."}, {"member": "TiCpCl3", "note": "No temperature can be given in rev-vdW-DF2, r²SCAN+rVV10, optB88-vdW and RPBE. The precursor's carbon has no sink in the model's main runs, so any that stays shuts the face, and limits the growth by assumption. A lack of deposition by the precursor alone, or a window's upper end, is therefore no sign that it's stable. In the other limit, if its carbon can also become graphite with no barrier, which may be too easy, the precursor alone first goes on depositing at 350 °C in rev-vdW-DF2. Only bare C atoms and chains become graphite, so any other fragments can jam the face, and delay that by over 100 K. Near or below the simulated amounts of C*, DFT's layers rebuild the face or react, so their saturation is unsure, and a real face may go on reacting."}, {"member": "TiF4", "note": "That rate is an upper bound, and the pressure can be several powers of ten off, so any etching, onset or end of growth there is unsure."}, {"member": "TiI4", "note": "TiI3 (which is assumed to be as volatile as TiBr3) leaves as fast as its vapour pressure in the model allows at 200 °C in r²SCAN+rVV10; 200 to 225 °C in optB88-vdW. That rate is an upper bound, and the pressure can be several powers of ten off, so any etching, onset or end of growth there is unsure."}]}, {"quantity": "the lowest temperature at which one dose of the precursor by itself leaves a C atom a nm² in broken ligands, in K", "methods_and_checks": ["Our own mean-field simulations of thermal ALD on one face of the film, every 25 °C from 50 to 650 °C, with rate constants from plane-wave DFT: rev-vdW-DF2's structures and vibrations, and each functional's single points. Doses are 10 Pa of the precursor for 2 s and 100 Pa of each co-reactant for 10 s. optB88-vdW is close kin to rev-vdW-DF2, and RPBE has no dispersion, which can give a molecule a false barrier to landing. The model has only the film's own surface and buries free carbon only where a quantity says so, so it can miss the decomposition that ends a real window. It assumes that by-products never return, so that an uphill cycle can run, that a dose of Si or B limits itself, and that just one layer of a compound film can react in a cycle, and mixes freely. It also assumes that H and a co-reactant's own species don't crowd the precursor's, though in DFT's layers they do. Many windows rest on that, so a note gives rev-vdW-DF2's value with shared crowding where it differs. Each cycle has its own list of steps, whose choice can change a carbon-bearing precursor's growth hundreds of times, and decide whether there is any. A full layer can jam, since a step's products need their whole size in it, which can give a false lack of growth. Growth can be very sensitive to those sizes: making one residue 7% smaller cut one cycle's a hundredfold, and giving fragments that differ only in H their own sizes, in place of one, moved some onsets by over 200 K, in several functionals alike. Growth counts as the film's where it's near its composition, the precursor doesn't go on depositing with its residues, and no one foreign solid stays favoured, with over one atom a nm² of its foreign elements on the face, through all the doses (in unlimited growth, the precursor's) of the last cycle, or of most of the last ones where they swing. One usually is after some dose, so a real film may be impure. Growth doesn't count as self-limited where a longer dose of the precursor, or of a co-reactant with Al or Zn, was found to raise the deposit steeply, to several layers. All four functionals put every checked deposition from a halide, a carbonyl or RuO4 too far uphill, by about half of its enthalpy's mean size, so a lack of growth, or etching, may be false even where they agree. This model missed our pass mark against published processes (70% of each outcome right, and temperatures within 50 K, better than guessing their median and 75% in order). So did an earlier version, whose cases guided its changes. It ran at its own doses, on flat faces, and is fitted to no case, but wasn't built blind to any. Growth counted, self-limited or not, at any temperature that the paper tried, unless one foreign solid stayed favoured. The figures are rev-vdW-DF2's. Its new cases are too few for a pass. Of 6 processes that grew the metal, it grew it in 3, but all of those are just old cases with one more dose. In 6 that grew an oxide or a nitride, it grew no metal, but nothing else either. For 7 precursors, its temperatures of decomposition were a mean 219 K from the published ones (42% of the absolute temperature; +162 K with its sign), or 120 K (23%; +40 K) if their carbon can become graphite, against 85 K for guessing their median. Many of the published ones are only upper bounds, and one is disputed. On the old cases, which are no test of the changes, it grew the metal in 19 of the 24 that did (RPBE in 4, and rev-vdW-DF2 in 2 if every adsorbate crowds every other), and wrongly in 3 of the 11 that didn't. It was off by 78 K (16%; +58 K) in 18 lowest reported temperatures of growth, against 47 K for guessing, and by 267 K (50%; +255 K) in 8 of decomposition, or 126 K (24%; +37 K) with graphite, against 86 K. Temperatures outside 50 to 650 °C count as those ends, and without graphite 9 of the 15 precursors didn't decompose below 650 °C. Most of the processes that grew the metal burn the ligands of Ru, Rh or Ir, and none confirms the model's growth from a chloride, or of a silicide or an aluminide. The model also missed our pass mark on published processes for Co, Cu, Ni, Pt, W and four nitrides, with no silicide or aluminide among them. They were listed beforehand, but the model was then changed after runs on closely related cycles, and a few weren't calculated. In rev-vdW-DF2 it grew the metal in 13 of 15 that did (7 if every adsorbate crowds every other, and 4 in RPBE), though two of those were only a Cu precursor's own decomposition. The count stayed at 13 until more of nitrogen's steps were added, which made it 14, but that came after these results had been seen, so the gain is no test. It grew the metal in just 2 of 12 more that had been set aside as poorer tests. It grew a conducting nitride in 2 of 10 that did, and only from 450 °C. Of 28 that gave an oxide, another nitride or nothing, it wrongly grew the conductor in 11 (4 with that crowding), and nothing in 14. With O₂ or O₃ as the only co-reactant, all 12 processes of Co, Cu, Ni and W really gave oxides, but it gave the metal in 7. It was off by a mean 122 K (23% of the absolute temperature; +89 K with its sign) in 11 lowest reported temperatures of growth, most of all on the nitrides, against 79 K for guessing their median. In 11 temperatures of decomposition, many only bounds and none on Cu or Ni, it was off by 264 K (51%; +264 K), or 135 K (26%; +84 K) with graphite, against 66 K. Those figures count as 650 °C the 2 that didn't grow below that, and the 7 that didn't decompose (1 with graphite)."], "members": [{"member": "Ti(C6H6)2", "note": "Perhaps lower in rev-vdW-DF2, r²SCAN+rVV10 and optB88-vdW. The precursor's carbon has no sink in the model's main runs, so any that stays shuts the face, and limits the growth by assumption. A lack of deposition by the precursor alone, or a window's upper end, is therefore no sign that it's stable. Only bare C atoms and chains become graphite, so any other fragments can jam the face, and delay that by over 100 K.", "rev-vdW-DF2": 323.0, "r²SCAN+rVV10": 323.0, "optB88-vdW": 323.0}, {"member": "Ti(CH3)2Cp2", "note": "Perhaps lower in rev-vdW-DF2 and r²SCAN+rVV10. The precursor's carbon has no sink in the model's main runs, so any that stays shuts the face, and limits the growth by assumption. A lack of deposition by the precursor alone, or a window's upper end, is therefore no sign that it's stable. In the other limit, if its carbon can also become graphite with no barrier, which may be too easy, the precursor alone first goes on depositing at 400 °C in rev-vdW-DF2. Only bare C atoms and chains become graphite, so any other fragments can jam the face, and delay that by over 100 K. Near or below the simulated amounts of C*, DFT's layers rebuild the face or react, so their saturation is unsure, and a real face may go on reacting.", "rev-vdW-DF2": 323.0, "r²SCAN+rVV10": 323.0, "optB88-vdW": 348.0}, {"member": "Ti(CH3)Cl3", "note": "Any metal from the precursor by itself grows at this compound face's rates, though it would soon cover the face, so such growth may be false. The precursor's carbon has no sink in the model's main runs, so any that stays shuts the face, and limits the growth by assumption. A lack of deposition by the precursor alone, or a window's upper end, is therefore no sign that it's stable. In the other limit, if its carbon can also become graphite with no barrier, which may be too easy, the precursor alone first goes on depositing at 125 °C in rev-vdW-DF2. Only bare C atoms and chains become graphite, so any other fragments can jam the face, and delay that by over 100 K. TiCl3 leaves as fast as its vapour pressure in the model allows at 200 to 225 °C in r²SCAN+rVV10; 225 °C in optB88-vdW. That rate is an upper bound, and the pressure can be several powers of ten off, so any etching, onset or end of growth there is unsure. Near or below the simulated amounts of C*, DFT's layers rebuild the face or react, so their saturation is unsure, and a real face may go on reacting.", "rev-vdW-DF2": 398.0, "r²SCAN+rVV10": 398.0, "optB88-vdW": 423.0}, {"member": "Ti(CH3CH(CH3)O)4", "note": "Perhaps lower in rev-vdW-DF2 and optB88-vdW. The precursor's carbon has no sink in the model's main runs, so any that stays shuts the face, and limits the growth by assumption. A lack of deposition by the precursor alone, or a window's upper end, is therefore no sign that it's stable. In the other limit, if its carbon can also become graphite with no barrier, which may be too easy, the precursor alone still stops up to 650 °C in rev-vdW-DF2. Other residues, or fragments that don't reach bare C, can still shut the face, so that is no sign of stability either. Near or below the simulated amounts of O*, DFT's layers rebuild the face or react, so their saturation is unsure, and a real face may go on reacting.", "rev-vdW-DF2": 323.0, "r²SCAN+rVV10": 348.0, "optB88-vdW": 323.0}, {"member": "Ti(N(CH3)2)2Cl2", "note": "Perhaps lower in rev-vdW-DF2, r²SCAN+rVV10 and optB88-vdW. With shared crowding, 398 K. Any metal from the precursor by itself grows at this compound face's rates, though it would soon cover the face, so such growth may be false. The precursor's carbon has no sink in the model's main runs, so any that stays shuts the face, and limits the growth by assumption. A lack of deposition by the precursor alone, or a window's upper end, is therefore no sign that it's stable. In the other limit, if its carbon can also become graphite with no barrier, which may be too easy, the precursor alone first goes on depositing at 300 °C in rev-vdW-DF2. Only bare C atoms and chains become graphite, so any other fragments can jam the face, and delay that by over 100 K. Near or below the simulated amounts of C* and N*, DFT's layers rebuild the face or react, so their saturation is unsure, and a real face may go on reacting.", "rev-vdW-DF2": 323.0, "r²SCAN+rVV10": 323.0, "optB88-vdW": 323.0}, {"member": "Ti(N(CH3)2)3Cp", "note": "The precursor's carbon has no sink in the model's main runs, so any that stays shuts the face, and limits the growth by assumption. A lack of deposition by the precursor alone, or a window's upper end, is therefore no sign that it's stable. In the other limit, if its carbon can also become graphite with no barrier, which may be too easy, the precursor alone still stops up to 650 °C in rev-vdW-DF2. Other residues, or fragments that don't reach bare C, can still shut the face, so that is no sign of stability either. Near or below the simulated amounts of C*, DFT's layers rebuild the face or react, so their saturation is unsure, and a real face may go on reacting.", "rev-vdW-DF2": 398.0, "r²SCAN+rVV10": 423.0, "optB88-vdW": 423.0}, {"member": "Ti(N(CH3)2)4", "note": "The precursor's carbon has no sink in the model's main runs, so any that stays shuts the face, and limits the growth by assumption. A lack of deposition by the precursor alone, or a window's upper end, is therefore no sign that it's stable. Only bare C atoms and chains become graphite, so any other fragments can jam the face, and delay that by over 100 K. Near or below the simulated amounts of C* and N*, DFT's layers rebuild the face or react, so their saturation is unsure, and a real face may go on reacting.", "rev-vdW-DF2": 373.0, "r²SCAN+rVV10": 398.0, "optB88-vdW": 373.0}, {"member": "TiCpCl3", "note": "The precursor's carbon has no sink in the model's main runs, so any that stays shuts the face, and limits the growth by assumption. A lack of deposition by the precursor alone, or a window's upper end, is therefore no sign that it's stable. In the other limit, if its carbon can also become graphite with no barrier, which may be too easy, the precursor alone first goes on depositing at 350 °C in rev-vdW-DF2. Only bare C atoms and chains become graphite, so any other fragments can jam the face, and delay that by over 100 K. Near or below the simulated amounts of C*, DFT's layers rebuild the face or react, so their saturation is unsure, and a real face may go on reacting.", "rev-vdW-DF2": 498.0, "r²SCAN+rVV10": 573.0, "optB88-vdW": 548.0}], "agreement": {"all methods": {"on_each_member's_sign": {"agree": 8, "disagree": 0}, "on_each_pair's_order": {"agree": 18, "disagree": 0, "too_close_to_tell": 10}}, "r²SCAN+rVV10 against rev-vdW-DF2": {"on_each_member's_sign": {"agree": 8, "disagree": 0}, "on_each_pair's_order": {"agree": 19, "disagree": 0, "too_close_to_tell": 9}, "mean_difference": 18.8, "mean_absolute_difference_as_percent_of_the_mean_size": 5.1, "mean_absolute_difference_in_changes_between_members_as_percent_of_their_mean_size": 40.0}, "optB88-vdW against rev-vdW-DF2": {"on_each_member's_sign": {"agree": 8, "disagree": 0}, "on_each_pair's_order": {"agree": 18, "disagree": 0, "too_close_to_tell": 10}, "mean_difference": 15.6, "mean_absolute_difference_as_percent_of_the_mean_size": 4.2, "mean_absolute_difference_in_changes_between_members_as_percent_of_their_mean_size": 30.7}}}, {"quantity": "the lowest temperature at which the precursor by itself goes on depositing if its carbon can also become graphite with no barrier, in K", "methods_and_checks": ["Our own mean-field simulations of thermal ALD on one face of the film, every 25 °C from 50 to 650 °C, with rate constants from plane-wave DFT: rev-vdW-DF2's structures and vibrations, and each functional's single points. Doses are 10 Pa of the precursor for 2 s and 100 Pa of each co-reactant for 10 s. optB88-vdW is close kin to rev-vdW-DF2, and RPBE has no dispersion, which can give a molecule a false barrier to landing. The model has only the film's own surface and buries free carbon only where a quantity says so, so it can miss the decomposition that ends a real window. It assumes that by-products never return, so that an uphill cycle can run, that a dose of Si or B limits itself, and that just one layer of a compound film can react in a cycle, and mixes freely. It also assumes that H and a co-reactant's own species don't crowd the precursor's, though in DFT's layers they do. Many windows rest on that, so a note gives rev-vdW-DF2's value with shared crowding where it differs. Each cycle has its own list of steps, whose choice can change a carbon-bearing precursor's growth hundreds of times, and decide whether there is any. A full layer can jam, since a step's products need their whole size in it, which can give a false lack of growth. Growth can be very sensitive to those sizes: making one residue 7% smaller cut one cycle's a hundredfold, and giving fragments that differ only in H their own sizes, in place of one, moved some onsets by over 200 K, in several functionals alike. Growth counts as the film's where it's near its composition, the precursor doesn't go on depositing with its residues, and no one foreign solid stays favoured, with over one atom a nm² of its foreign elements on the face, through all the doses (in unlimited growth, the precursor's) of the last cycle, or of most of the last ones where they swing. One usually is after some dose, so a real film may be impure. Growth doesn't count as self-limited where a longer dose of the precursor, or of a co-reactant with Al or Zn, was found to raise the deposit steeply, to several layers. All four functionals put every checked deposition from a halide, a carbonyl or RuO4 too far uphill, by about half of its enthalpy's mean size, so a lack of growth, or etching, may be false even where they agree. This model missed our pass mark against published processes (70% of each outcome right, and temperatures within 50 K, better than guessing their median and 75% in order). So did an earlier version, whose cases guided its changes. It ran at its own doses, on flat faces, and is fitted to no case, but wasn't built blind to any. Growth counted, self-limited or not, at any temperature that the paper tried, unless one foreign solid stayed favoured. The figures are rev-vdW-DF2's. Its new cases are too few for a pass. Of 6 processes that grew the metal, it grew it in 3, but all of those are just old cases with one more dose. In 6 that grew an oxide or a nitride, it grew no metal, but nothing else either. For 7 precursors, its temperatures of decomposition were a mean 219 K from the published ones (42% of the absolute temperature; +162 K with its sign), or 120 K (23%; +40 K) if their carbon can become graphite, against 85 K for guessing their median. Many of the published ones are only upper bounds, and one is disputed. On the old cases, which are no test of the changes, it grew the metal in 19 of the 24 that did (RPBE in 4, and rev-vdW-DF2 in 2 if every adsorbate crowds every other), and wrongly in 3 of the 11 that didn't. It was off by 78 K (16%; +58 K) in 18 lowest reported temperatures of growth, against 47 K for guessing, and by 267 K (50%; +255 K) in 8 of decomposition, or 126 K (24%; +37 K) with graphite, against 86 K. Temperatures outside 50 to 650 °C count as those ends, and without graphite 9 of the 15 precursors didn't decompose below 650 °C. Most of the processes that grew the metal burn the ligands of Ru, Rh or Ir, and none confirms the model's growth from a chloride, or of a silicide or an aluminide. The model also missed our pass mark on published processes for Co, Cu, Ni, Pt, W and four nitrides, with no silicide or aluminide among them. They were listed beforehand, but the model was then changed after runs on closely related cycles, and a few weren't calculated. In rev-vdW-DF2 it grew the metal in 13 of 15 that did (7 if every adsorbate crowds every other, and 4 in RPBE), though two of those were only a Cu precursor's own decomposition. The count stayed at 13 until more of nitrogen's steps were added, which made it 14, but that came after these results had been seen, so the gain is no test. It grew the metal in just 2 of 12 more that had been set aside as poorer tests. It grew a conducting nitride in 2 of 10 that did, and only from 450 °C. Of 28 that gave an oxide, another nitride or nothing, it wrongly grew the conductor in 11 (4 with that crowding), and nothing in 14. With O₂ or O₃ as the only co-reactant, all 12 processes of Co, Cu, Ni and W really gave oxides, but it gave the metal in 7. It was off by a mean 122 K (23% of the absolute temperature; +89 K with its sign) in 11 lowest reported temperatures of growth, most of all on the nitrides, against 79 K for guessing their median. In 11 temperatures of decomposition, many only bounds and none on Cu or Ni, it was off by 264 K (51%; +264 K), or 135 K (26%; +84 K) with graphite, against 66 K. Those figures count as 650 °C the 2 that didn't grow below that, and the 7 that didn't decompose (1 with graphite)."], "members": [{"member": "Ti(C6H6)2", "note": "No temperature can be given in RPBE. The precursor's carbon has no sink in the model's main runs, so any that stays shuts the face, and limits the growth by assumption. A lack of deposition by the precursor alone, or a window's upper end, is therefore no sign that it's stable. Only bare C atoms and chains become graphite, so any other fragments can jam the face, and delay that by over 100 K."}, {"member": "Ti(CH3)2Cp2", "note": "No temperature can be given in RPBE. The precursor's carbon has no sink in the model's main runs, so any that stays shuts the face, and limits the growth by assumption. A lack of deposition by the precursor alone, or a window's upper end, is therefore no sign that it's stable. In the other limit, if its carbon can also become graphite with no barrier, which may be too easy, the precursor alone first goes on depositing at 400 °C in rev-vdW-DF2. Only bare C atoms and chains become graphite, so any other fragments can jam the face, and delay that by over 100 K. Near or below the simulated amounts of C*, DFT's layers rebuild the face or react, so their saturation is unsure, and a real face may go on reacting.", "rev-vdW-DF2": 673.0}, {"member": "Ti(CH3)Cl3", "note": "Any metal from the precursor by itself grows at this compound face's rates, though it would soon cover the face, so such growth may be false. The precursor's carbon has no sink in the model's main runs, so any that stays shuts the face, and limits the growth by assumption. A lack of deposition by the precursor alone, or a window's upper end, is therefore no sign that it's stable. In the other limit, if its carbon can also become graphite with no barrier, which may be too easy, the precursor alone first goes on depositing at 125 °C in rev-vdW-DF2. Only bare C atoms and chains become graphite, so any other fragments can jam the face, and delay that by over 100 K. TiCl3 leaves as fast as its vapour pressure in the model allows at 200 to 225 °C in r²SCAN+rVV10; 225 °C in optB88-vdW. That rate is an upper bound, and the pressure can be several powers of ten off, so any etching, onset or end of growth there is unsure. Near or below the simulated amounts of C*, DFT's layers rebuild the face or react, so their saturation is unsure, and a real face may go on reacting.", "rev-vdW-DF2": 398.0, "optB88-vdW": 398.0, "RPBE": 423.0}, {"member": "Ti(CH3CH(CH3)O)4", "note": "No temperature can be given in rev-vdW-DF2, r²SCAN+rVV10, optB88-vdW and RPBE. The precursor's carbon has no sink in the model's main runs, so any that stays shuts the face, and limits the growth by assumption. A lack of deposition by the precursor alone, or a window's upper end, is therefore no sign that it's stable. In the other limit, if its carbon can also become graphite with no barrier, which may be too easy, the precursor alone still stops up to 650 °C in rev-vdW-DF2. Other residues, or fragments that don't reach bare C, can still shut the face, so that is no sign of stability either. Near or below the simulated amounts of O*, DFT's layers rebuild the face or react, so their saturation is unsure, and a real face may go on reacting."}, {"member": "Ti(N(CH3)2)2Cl2", "note": "No temperature can be given in RPBE. Any metal from the precursor by itself grows at this compound face's rates, though it would soon cover the face, so such growth may be false. The precursor's carbon has no sink in the model's main runs, so any that stays shuts the face, and limits the growth by assumption. A lack of deposition by the precursor alone, or a window's upper end, is therefore no sign that it's stable. In the other limit, if its carbon can also become graphite with no barrier, which may be too easy, the precursor alone first goes on depositing at 300 °C in rev-vdW-DF2. Only bare C atoms and chains become graphite, so any other fragments can jam the face, and delay that by over 100 K. Near or below the simulated amounts of C* and N*, DFT's layers rebuild the face or react, so their saturation is unsure, and a real face may go on reacting.", "rev-vdW-DF2": 573.0, "optB88-vdW": 573.0}, {"member": "Ti(N(CH3)2)3Cp", "note": "No temperature can be given in rev-vdW-DF2, r²SCAN+rVV10, optB88-vdW and RPBE. The precursor's carbon has no sink in the model's main runs, so any that stays shuts the face, and limits the growth by assumption. A lack of deposition by the precursor alone, or a window's upper end, is therefore no sign that it's stable. In the other limit, if its carbon can also become graphite with no barrier, which may be too easy, the precursor alone still stops up to 650 °C in rev-vdW-DF2. Other residues, or fragments that don't reach bare C, can still shut the face, so that is no sign of stability either. Near or below the simulated amounts of C*, DFT's layers rebuild the face or react, so their saturation is unsure, and a real face may go on reacting."}, {"member": "Ti(N(CH3)2)4", "note": "No temperature can be given in r²SCAN+rVV10 and RPBE. With shared crowding, none. The precursor's carbon has no sink in the model's main runs, so any that stays shuts the face, and limits the growth by assumption. A lack of deposition by the precursor alone, or a window's upper end, is therefore no sign that it's stable. Only bare C atoms and chains become graphite, so any other fragments can jam the face, and delay that by over 100 K. Near or below the simulated amounts of C* and N*, DFT's layers rebuild the face or react, so their saturation is unsure, and a real face may go on reacting."}, {"member": "TiCpCl3", "note": "No temperature can be given in RPBE. The precursor's carbon has no sink in the model's main runs, so any that stays shuts the face, and limits the growth by assumption. A lack of deposition by the precursor alone, or a window's upper end, is therefore no sign that it's stable. In the other limit, if its carbon can also become graphite with no barrier, which may be too easy, the precursor alone first goes on depositing at 350 °C in rev-vdW-DF2. Only bare C atoms and chains become graphite, so any other fragments can jam the face, and delay that by over 100 K. Near or below the simulated amounts of C*, DFT's layers rebuild the face or react, so their saturation is unsure, and a real face may go on reacting."}]}, {"quantity": "the width of the film's window of self-limited growth up to 400 °C, in K (25 for each temperature in it)", "methods_and_checks": ["Our own mean-field simulations of thermal ALD on one face of the film, every 25 °C from 50 to 650 °C, with rate constants from plane-wave DFT: rev-vdW-DF2's structures and vibrations, and each functional's single points. Doses are 10 Pa of the precursor for 2 s and 100 Pa of each co-reactant for 10 s. optB88-vdW is close kin to rev-vdW-DF2, and RPBE has no dispersion, which can give a molecule a false barrier to landing. The model has only the film's own surface and buries free carbon only where a quantity says so, so it can miss the decomposition that ends a real window. It assumes that by-products never return, so that an uphill cycle can run, that a dose of Si or B limits itself, and that just one layer of a compound film can react in a cycle, and mixes freely. It also assumes that H and a co-reactant's own species don't crowd the precursor's, though in DFT's layers they do. Many windows rest on that, so a note gives rev-vdW-DF2's value with shared crowding where it differs. Each cycle has its own list of steps, whose choice can change a carbon-bearing precursor's growth hundreds of times, and decide whether there is any. A full layer can jam, since a step's products need their whole size in it, which can give a false lack of growth. Growth can be very sensitive to those sizes: making one residue 7% smaller cut one cycle's a hundredfold, and giving fragments that differ only in H their own sizes, in place of one, moved some onsets by over 200 K, in several functionals alike. Growth counts as the film's where it's near its composition, the precursor doesn't go on depositing with its residues, and no one foreign solid stays favoured, with over one atom a nm² of its foreign elements on the face, through all the doses (in unlimited growth, the precursor's) of the last cycle, or of most of the last ones where they swing. One usually is after some dose, so a real film may be impure. Growth doesn't count as self-limited where a longer dose of the precursor, or of a co-reactant with Al or Zn, was found to raise the deposit steeply, to several layers. All four functionals put every checked deposition from a halide, a carbonyl or RuO4 too far uphill, by about half of its enthalpy's mean size, so a lack of growth, or etching, may be false even where they agree. This model missed our pass mark against published processes (70% of each outcome right, and temperatures within 50 K, better than guessing their median and 75% in order). So did an earlier version, whose cases guided its changes. It ran at its own doses, on flat faces, and is fitted to no case, but wasn't built blind to any. Growth counted, self-limited or not, at any temperature that the paper tried, unless one foreign solid stayed favoured. The figures are rev-vdW-DF2's. Its new cases are too few for a pass. Of 6 processes that grew the metal, it grew it in 3, but all of those are just old cases with one more dose. In 6 that grew an oxide or a nitride, it grew no metal, but nothing else either. For 7 precursors, its temperatures of decomposition were a mean 219 K from the published ones (42% of the absolute temperature; +162 K with its sign), or 120 K (23%; +40 K) if their carbon can become graphite, against 85 K for guessing their median. Many of the published ones are only upper bounds, and one is disputed. On the old cases, which are no test of the changes, it grew the metal in 19 of the 24 that did (RPBE in 4, and rev-vdW-DF2 in 2 if every adsorbate crowds every other), and wrongly in 3 of the 11 that didn't. It was off by 78 K (16%; +58 K) in 18 lowest reported temperatures of growth, against 47 K for guessing, and by 267 K (50%; +255 K) in 8 of decomposition, or 126 K (24%; +37 K) with graphite, against 86 K. Temperatures outside 50 to 650 °C count as those ends, and without graphite 9 of the 15 precursors didn't decompose below 650 °C. Most of the processes that grew the metal burn the ligands of Ru, Rh or Ir, and none confirms the model's growth from a chloride, or of a silicide or an aluminide. The model also missed our pass mark on published processes for Co, Cu, Ni, Pt, W and four nitrides, with no silicide or aluminide among them. They were listed beforehand, but the model was then changed after runs on closely related cycles, and a few weren't calculated. In rev-vdW-DF2 it grew the metal in 13 of 15 that did (7 if every adsorbate crowds every other, and 4 in RPBE), though two of those were only a Cu precursor's own decomposition. The count stayed at 13 until more of nitrogen's steps were added, which made it 14, but that came after these results had been seen, so the gain is no test. It grew the metal in just 2 of 12 more that had been set aside as poorer tests. It grew a conducting nitride in 2 of 10 that did, and only from 450 °C. Of 28 that gave an oxide, another nitride or nothing, it wrongly grew the conductor in 11 (4 with that crowding), and nothing in 14. With O₂ or O₃ as the only co-reactant, all 12 processes of Co, Cu, Ni and W really gave oxides, but it gave the metal in 7. It was off by a mean 122 K (23% of the absolute temperature; +89 K with its sign) in 11 lowest reported temperatures of growth, most of all on the nitrides, against 79 K for guessing their median. In 11 temperatures of decomposition, many only bounds and none on Cu or Ni, it was off by 264 K (51%; +264 K), or 135 K (26%; +84 K) with graphite, against 66 K. Those figures count as 650 °C the 2 that didn't grow below that, and the 7 that didn't decompose (1 with graphite)."], "members": [{"member": "Ti(C6H6)2", "note": "The precursor's carbon has no sink in the model's main runs, so any that stays shuts the face, and limits the growth by assumption. A lack of deposition by the precursor alone, or a window's upper end, is therefore no sign that it's stable. Only bare C atoms and chains become graphite, so any other fragments can jam the face, and delay that by over 100 K. ", "rev-vdW-DF2": 0.0, "r²SCAN+rVV10": 0.0, "optB88-vdW": 0.0, "RPBE": 0.0}, {"member": "Ti(CH3)2Cp2", "note": "The precursor's carbon has no sink in the model's main runs, so any that stays shuts the face, and limits the growth by assumption. A lack of deposition by the precursor alone, or a window's upper end, is therefore no sign that it's stable. In the other limit, if its carbon can also become graphite with no barrier, which may be too easy, the precursor alone first goes on depositing at 400 °C in rev-vdW-DF2. Only bare C atoms and chains become graphite, so any other fragments can jam the face, and delay that by over 100 K. Near or below the simulated amounts of C*, DFT's layers rebuild the face or react, so their saturation is unsure, and a real face may go on reacting.", "rev-vdW-DF2": 0.0, "r²SCAN+rVV10": 0.0, "optB88-vdW": 0.0, "RPBE": 0.0}, {"member": "Ti(CH3)Cl3", "note": "Any metal from the precursor by itself grows at this compound face's rates, though it would soon cover the face, so such growth may be false. The precursor's carbon has no sink in the model's main runs, so any that stays shuts the face, and limits the growth by assumption. A lack of deposition by the precursor alone, or a window's upper end, is therefore no sign that it's stable. In the other limit, if its carbon can also become graphite with no barrier, which may be too easy, the precursor alone first goes on depositing at 125 °C in rev-vdW-DF2. Only bare C atoms and chains become graphite, so any other fragments can jam the face, and delay that by over 100 K. TiCl3 leaves as fast as its vapour pressure in the model allows at 200 to 225 °C in r²SCAN+rVV10; 225 °C in optB88-vdW. That rate is an upper bound, and the pressure can be several powers of ten off, so any etching, onset or end of growth there is unsure. In rev-vdW-DF2 at 225 to 275 °C a dose converts or removes nearly all of the main solid in the one layer within reach, so with a deeper reach it might go on. Near or below the simulated amounts of C*, DFT's layers rebuild the face or react, so their saturation is unsure, and a real face may go on reacting.", "rev-vdW-DF2": 0.0, "r²SCAN+rVV10": 0.0, "optB88-vdW": 0.0, "RPBE": 0.0}, {"member": "Ti(CH3CH(CH3)O)4", "note": "The precursor's carbon has no sink in the model's main runs, so any that stays shuts the face, and limits the growth by assumption. A lack of deposition by the precursor alone, or a window's upper end, is therefore no sign that it's stable. In the other limit, if its carbon can also become graphite with no barrier, which may be too easy, the precursor alone still stops up to 650 °C in rev-vdW-DF2. Other residues, or fragments that don't reach bare C, can still shut the face, so that is no sign of stability either. Up to 400 °C the film is etched as TiCl4 in only some functionals (225 to 275 °C in RPBE), so that may be their error. Near or below the simulated amounts of O*, DFT's layers rebuild the face or react, so their saturation is unsure, and a real face may go on reacting.", "rev-vdW-DF2": 0.0, "r²SCAN+rVV10": 0.0, "optB88-vdW": 0.0, "RPBE": 0.0}, {"member": "Ti(N(CH3)2)2Cl2", "note": "Any metal from the precursor by itself grows at this compound face's rates, though it would soon cover the face, so such growth may be false. The precursor's carbon has no sink in the model's main runs, so any that stays shuts the face, and limits the growth by assumption. A lack of deposition by the precursor alone, or a window's upper end, is therefore no sign that it's stable. In the other limit, if its carbon can also become graphite with no barrier, which may be too easy, the precursor alone first goes on depositing at 300 °C in rev-vdW-DF2. Only bare C atoms and chains become graphite, so any other fragments can jam the face, and delay that by over 100 K. No calculated solid limits how fast AlHCl2 can leave, so that volatility is assumed. Up to 400 °C the film is etched as TiCl4 in only some functionals (225 to 275 °C in RPBE), so that may be their error. Near or below the simulated amounts of C* and N*, DFT's layers rebuild the face or react, so their saturation is unsure, and a real face may go on reacting.", "rev-vdW-DF2": 0.0, "r²SCAN+rVV10": 0.0, "optB88-vdW": 0.0, "RPBE": 0.0}, {"member": "Ti(N(CH3)2)3Cp", "note": "The precursor's carbon has no sink in the model's main runs, so any that stays shuts the face, and limits the growth by assumption. A lack of deposition by the precursor alone, or a window's upper end, is therefore no sign that it's stable. In the other limit, if its carbon can also become graphite with no barrier, which may be too easy, the precursor alone still stops up to 650 °C in rev-vdW-DF2. Other residues, or fragments that don't reach bare C, can still shut the face, so that is no sign of stability either. Near or below the simulated amounts of C*, DFT's layers rebuild the face or react, so their saturation is unsure, and a real face may go on reacting.", "rev-vdW-DF2": 0.0, "r²SCAN+rVV10": 0.0, "optB88-vdW": 0.0, "RPBE": 0.0}, {"member": "Ti(N(CH3)2)4", "note": "The precursor's carbon has no sink in the model's main runs, so any that stays shuts the face, and limits the growth by assumption. A lack of deposition by the precursor alone, or a window's upper end, is therefore no sign that it's stable. Only bare C atoms and chains become graphite, so any other fragments can jam the face, and delay that by over 100 K. No calculated solid limits how fast AlHCl2 can leave, so that volatility is assumed. Up to 400 °C the film is etched as TiCl4 in only some functionals (225 to 275 °C in RPBE), so that may be their error. Near or below the simulated amounts of C* and N*, DFT's layers rebuild the face or react, so their saturation is unsure, and a real face may go on reacting.", "rev-vdW-DF2": 0.0, "r²SCAN+rVV10": 0.0, "optB88-vdW": 0.0, "RPBE": 0.0}, {"member": "TiBr4", "note": "TiBr3 leaves as fast as its vapour pressure in the model allows at 175 to 200 °C in rev-vdW-DF2; 200 to 275 °C in r²SCAN+rVV10; 200 to 250 °C in optB88-vdW. That rate is an upper bound, and the pressure can be several powers of ten off, so any etching, onset or end of growth there is unsure. In rev-vdW-DF2 at 275 to 400 °C a dose converts or removes nearly all of the main solid in the one layer within reach, so with a deeper reach it might go on. Near or below the simulated amounts of C*, DFT's layers rebuild the face or react, so their saturation is unsure, and a real face may go on reacting.", "rev-vdW-DF2": 0.0, "r²SCAN+rVV10": 0.0, "optB88-vdW": 0.0, "RPBE": 0.0}, {"member": "TiCl4", "note": "No calculated solid limits how fast AlHCl2 can leave, so that volatility is assumed. TiCl3 leaves as fast as its vapour pressure in the model allows at 175 to 225 °C in rev-vdW-DF2; 200 to 275 °C in r²SCAN+rVV10; 225 to 300 °C in optB88-vdW. That rate is an upper bound, and the pressure can be several powers of ten off, so any etching, onset or end of growth there is unsure. In rev-vdW-DF2 at 275 to 400 °C a dose converts or removes nearly all of the main solid in the one layer within reach, so with a deeper reach it might go on. Near or below the simulated amounts of C*, DFT's layers rebuild the face or react, so their saturation is unsure, and a real face may go on reacting.", "rev-vdW-DF2": 0.0, "r²SCAN+rVV10": 0.0, "optB88-vdW": 0.0, "RPBE": 0.0}, {"member": "TiCpCl3", "note": "The precursor's carbon has no sink in the model's main runs, so any that stays shuts the face, and limits the growth by assumption. A lack of deposition by the precursor alone, or a window's upper end, is therefore no sign that it's stable. In the other limit, if its carbon can also become graphite with no barrier, which may be too easy, the precursor alone first goes on depositing at 350 °C in rev-vdW-DF2. Only bare C atoms and chains become graphite, so any other fragments can jam the face, and delay that by over 100 K. Near or below the simulated amounts of C*, DFT's layers rebuild the face or react, so their saturation is unsure, and a real face may go on reacting.", "rev-vdW-DF2": 0.0, "r²SCAN+rVV10": 0.0, "optB88-vdW": 0.0, "RPBE": 0.0}, {"member": "TiF4", "note": "That rate is an upper bound, and the pressure can be several powers of ten off, so any etching, onset or end of growth there is unsure. Up to 400 °C the film is etched as TiCl4 in only some functionals (350 to 400 °C in optB88-vdW; 225 to 275 °C in RPBE), so that may be their error. At 300 °C that gas's vapour pressure is about 1e-5 Pa in rev-vdW-DF2, 1e-8 Pa in r²SCAN+rVV10, 1e-6 Pa in optB88-vdW and 1e3 Pa in RPBE. In rev-vdW-DF2 at 275 to 400 °C a dose converts or removes nearly all of the main solid in the one layer within reach, so with a deeper reach it might go on. Near or below the simulated amounts of C*, DFT's layers rebuild the face or react, so their saturation is unsure, and a real face may go on reacting.", "rev-vdW-DF2": 0.0, "optB88-vdW": 0.0, "RPBE": 0.0}, {"member": "TiI4", "note": "TiI3 (which is assumed to be as volatile as TiBr3) leaves as fast as its vapour pressure in the model allows at 200 to 275 °C in r²SCAN+rVV10; 200 to 225 °C in optB88-vdW. That rate is an upper bound, and the pressure can be several powers of ten off, so any etching, onset or end of growth there is unsure. In rev-vdW-DF2 at 250 to 400 °C a dose converts or removes nearly all of the main solid in the one layer within reach, so with a deeper reach it might go on. Near or below the simulated amounts of C*, DFT's layers rebuild the face or react, so their saturation is unsure, and a real face may go on reacting.", "rev-vdW-DF2": 0.0, "r²SCAN+rVV10": 0.0, "optB88-vdW": 0.0, "RPBE": 0.0}]}]}